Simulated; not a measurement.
{"material": "Im-3m Ta(110) on P2₁3 ZrOS(110)", "family": "metals on semiconductors and insulators", "design": {"substrate": "ZrOS", "film": "Ta", "fit": 1}, "method": "One abrupt interface between two stoichiometric slabs in vacuum, at 0 K, with the film strained to the substrate. Indices are on the axes of each space group's standard setting. Each crystal was relaxed beforehand in r²SCAN+rVV10 in VASP. The learned potential PET-MAD ranked its faces and endings, and with D3 chose the arrangement, and but for magnetic metals and some other magnets set the film's thinning and inner displacements and each slab's far face, which DFT holds as they are. r²SCAN+rVV10 in our DFT code (PAW, 480 eV, dipole correction) relaxed up to 6 Å on each side of the interface, and the same atoms of each slab alone, for up to three pairs of endings. The values are those of the pair with the highest work of separation less the cost of its two cuts, which is the potential's less what the bare slabs gain in DFT. Band edges are those of the unstrained bulk crystals in HSE06, plus any spin–orbit shift from r²SCAN in VASP, lined up by the atoms' potentials in each slab's middle, and followed to the interface along any field there.", "check_against_measurements": {"summary": "The barriers were compared with published measurements on 249 pairs, whatever face was measured and with a pair's two barriers related by its measured gap, and were 0.45 eV off for electrons and 0.53 for holes (root mean square), with the largest misses on wide gaps. Their differences between two substrates under one metal beat predicting none, though for electrons only narrowly without the gaps of over 5 eV, but those between two metals on one substrate didn't: they were 0.44 eV off against 0.38, though 70% of those measured at 0.2 eV or more had the right sign. The works were compared with those of 62 pairs, mostly from liquid drops on ceramics or glass and then raised by 28% (the median by which the solid metals' calculated surface energies exceed their liquids' measured surface tensions), and were 0.76 J/m² too high on average, most of all on nitrides, SiC and diamond, and their differences were worse than predicting none (1.04 against 0.54 J/m²). The dipole is unchecked. Where two metals' barriers were calculated to differ by 0.65 eV or more, the measured difference was typically a third of that, so a ranking of metals is the calculation's, and may not hold in real contacts. The 25 electron barriers that were calculated at 0.6 eV or less, with 1.5 eV or more for holes, were 0.5 eV too low on average. About a fifth of the library was added after this comparison: most of its magnets, ordered alloys and semimetals, every crystal of over 24 atoms, and those with Pr, Nd or a noble gas. Eleven electron barriers with those metals, seven of them Cr's, were then 0.77 eV off, or 0.43 without Cr on BN, which was 2.2 eV too low. Three more were stopped unfinished.", "properties": {"electron barrier": {"bar": "missed, with an error in a change of substrate of 0.63 eV, against a bar of 0.40 and 1.31 for predicting no change", "least_change_taken_as_resolved": "0.65 eV"}, "hole barrier": {"bar": "missed, with an error in a change of substrate of 0.80 eV, against a bar of 0.40 and 1.71 for predicting no change", "least_change_taken_as_resolved": "0.8 eV"}}, "failed": {"a barrier's change between two metals on one substrate": "an error of 0.44 eV, against a bar of 0.40 and 0.38 for predicting no change", "work of separation": "an error in a change of 1.04 J/m², against a bar of 0.45 and 0.54 for predicting no change"}}, "known_limit": "Against measurements of liquid metals on crystals with a gap, this method's works of separation did worse than predicting no change. They are those of ideal, clean faces, and can be many times the measured ones, above all on diamond, SiC and nitrides.", "warnings": ["Nothing tests how far the two crystals would react in time, or whether this interface could be grown. Other faces, endings or oxygen contents can give very different values."], "substrate": {"formula": "ZrOS", "space_group": "P2_13", "lattice_lengths_A": [5.708, 5.708, 5.708], "face": "(110)", "cells_in_the_ending": 1, "outer_planes_before_relaxing": "S, ZrOS at 0.7 Å, ZrO at 1.3 Å, ZrO at 2.0 Å", "on_the_relaxed_bare_face": "each element's outermost atom lies at a depth of 0.0 Å for S, 0.8 Å for O and 1.0 Å for Zr", "hse06_gap_eV": 3.48, "r2scan_rvv10_gap_without_spin_orbit_coupling_eV": 2.82, "spin_orbit_coupling_included": true, "bare_ionisation_energy_eV": 7.02, "bare_electron_affinity_eV": 3.53}, "film": {"formula": "Ta", "space_group": "Im-3m", "lattice_lengths_A": [3.294, 3.294, 3.294], "face": "(110)", "cells_in_the_ending": 1, "outer_planes_before_relaxing": "Ta, Ta at 2.3 Å", "note": "The lattice lengths are the unstrained crystal's, and the bare levels the strained film's.", "bare_work_function_eV": 4.94}, "fit": "6 cells of Ta(110) on 1 of ZrOS(110), with [1-1-1] along [001], in 46.1 Å² and 90 atoms; the film is strained by +0.1% and +0.1% in the plane and +0.0% along its normal", "values": {"electron_barrier_eV": 0.62, "hole_barrier_eV": 2.86, "work_of_separation_J_per_m2": 2.53, "shortest_distance_across_A": 2.14, "interface_dipole_eV": 0.79}, "standard_errors": {}, "definitions": {"electron_barrier_eV": "The substrate's conduction edge less the Fermi level.", "hole_barrier_eV": "The Fermi level less the substrate's valence edge.", "work_of_separation_J_per_m2": "The energy to part the interface into two relaxed slabs, with the film still strained.", "shortest_distance_across_A": "The shortest distance between an atom of the substrate and one of the film.", "interface_dipole_eV": "How far joining raises the film's levels against the substrate's, from where a common vacuum level puts them."}, "search": ["the learned potential PET-MAD, with D3's dispersion, relaxed 32 placings, and has a work of separation of 2.83 J/m² for this one", "ZrOS ends, before relaxing and in one cell of its face, in S, ZrOS at 0.7 Å, ZrO at 1.3 Å, ZrO at 2.0 Å"], "other_endings": [], "bonding": "shortest distance across 2.14 Å (Ta–O, the film's atom first); contacts within 1.17 times their covalent radii and 0.7 Å of both atoms' shortest: Ta–O 2.2 per nm² at 2.14 Å, Ta–S 10.9 per nm² at 2.44–2.89 Å, Ta–Zr 8.7 per nm² at 2.99–3.28 Å", "structure": {"cell_A": [[5.708, 0.0, 0.0], [0.0, 8.072, 0.0], [0.0, 0.0, 44.8]], "symbols": "S Zr O S Zr O O Zr Zr O S S S Zr O S Zr O O Zr Zr O S S S Zr O S Zr O O Zr Zr O S S S Zr O S Zr O O Zr Zr O S S S Zr O S Zr O O Zr Zr O S S Ta Ta Ta Ta Ta Ta Ta Ta Ta Ta Ta Ta Ta Ta Ta Ta Ta Ta Ta Ta Ta Ta Ta Ta Ta Ta Ta Ta Ta Ta", "substrate_atoms": 60, "positions_from_the_learned_potential_A": [[5.12, 6.31, 7.26], [4.73, 0.52, 8.28], [2.35, 5.16, 8.03], [0.27, 2.59, 7.75], [3.85, 4.04, 8.59], [3.21, 1.99, 8.57], [0.64, 8.05, 9.3], [1.07, 5.97, 9.3], [1.82, 1.51, 10.01], [5.17, 4.8, 9.97], [3.31, 7.42, 10.06], [2.39, 4.02, 10.7], [5.21, 2.03, 11.31], [4.7, 4.63, 12.01], [2.31, 1.27, 12.02], [0.48, 6.72, 12.02], [3.88, 0.0, 12.59], [3.39, 6.05, 12.78], [0.54, 4.04, 13.27], [1.02, 2.02, 13.46], [1.83, 5.48, 14.04], [5.17, 0.76, 14.04], [3.33, 3.37, 14.04], [2.38, 0.0, 14.71], [5.24, 6.05, 15.39], [4.69, 0.57, 16.05], [2.31, 5.29, 16.05], [0.47, 2.69, 16.05], [3.88, 4.04, 16.63], [3.39, 2.02, 16.82], [0.54, 0.0, 17.31], [1.02, 6.05, 17.5], [1.83, 1.45, 18.07], [5.17, 4.8, 18.07], [3.33, 7.4, 18.07], [2.38, 4.04, 18.74], [5.24, 2.02, 19.42], [4.69, 4.61, 20.09], [2.31, 1.25, 20.09], [0.47, 6.72, 20.09], [3.88, 0.0, 20.66], [3.39, 6.05, 20.85], [0.54, 4.04, 21.34], [1.03, 2.03, 21.49], [1.83, 5.48, 22.06], [5.17, 0.76, 22.09], [3.34, 3.35, 22.09], [2.34, 0.01, 22.92], [5.17, 6.07, 23.39], [4.72, 0.54, 24.06], [2.29, 5.25, 24.09], [0.48, 2.67, 24.08], [3.88, 4.01, 24.6], [3.57, 1.97, 24.92], [0.22, 8.05, 25.77], [0.91, 6.02, 25.48], [1.83, 1.36, 25.87], [5.0, 4.89, 26.11], [3.16, 7.13, 26.44], [2.16, 3.84, 26.67], [0.8, 2.86, 37.54], [5.56, 4.21, 35.33], [0.8, 2.86, 32.97], [5.55, 4.21, 30.61], [0.76, 2.76, 28.46], [1.75, 5.55, 37.54], [0.8, 6.9, 35.33], [1.75, 5.55, 32.97], [0.78, 6.93, 30.6], [1.8, 5.58, 28.38], [2.71, 0.17, 37.54], [1.75, 1.52, 35.33], [2.7, 0.17, 32.97], [1.74, 1.54, 30.71], [2.67, 0.24, 28.51], [3.66, 2.86, 37.54], [2.7, 4.21, 35.33], [3.65, 2.86, 32.97], [2.7, 4.2, 30.63], [3.66, 2.82, 28.42], [4.61, 5.55, 37.54], [3.65, 6.9, 35.33], [4.6, 5.55, 32.97], [3.66, 6.86, 30.62], [4.72, 5.49, 28.08], [5.56, 0.17, 37.54], [4.6, 1.52, 35.33], [5.55, 0.17, 32.97], [4.61, 1.48, 30.64], [5.53, 0.15, 28.08]], "relaxed_positions_A": [[5.12, 6.31, 7.26], [4.73, 0.52, 8.28], [2.35, 5.16, 8.03], [0.27, 2.59, 7.75], [3.85, 4.04, 8.59], [3.21, 1.99, 8.57], [0.64, 8.05, 9.3], [1.07, 5.97, 9.3], [1.82, 1.51, 10.01], [5.17, 4.8, 9.97], [3.31, 7.42, 10.06], [2.39, 4.02, 10.7], [5.21, 2.03, 11.31], [4.7, 4.63, 12.01], [2.31, 1.27, 12.02], [0.48, 6.72, 12.02], [3.88, 0.0, 12.59], [3.39, 6.05, 12.78], [0.54, 4.04, 13.27], [1.02, 2.02, 13.46], [1.83, 5.48, 14.04], [5.17, 0.76, 14.04], [3.33, 3.37, 14.04], [2.38, 0.0, 14.71], [5.24, 6.05, 15.39], [4.69, 0.57, 16.05], [2.31, 5.29, 16.05], [0.47, 2.69, 16.05], [3.88, 4.04, 16.63], [3.39, 2.02, 16.82], [0.54, 0.0, 17.31], [1.02, 6.05, 17.5], [1.83, 1.45, 18.07], [5.17, 4.8, 18.07], [3.33, 7.4, 18.07], [2.38, 4.04, 18.74], [5.24, 2.02, 19.42], [4.69, 4.61, 20.09], [2.31, 1.25, 20.09], [0.47, 6.72, 20.09], [3.88, 0.0, 20.66], [3.39, 6.05, 20.85], [0.54, 4.04, 21.34], [1.03, 2.04, 21.52], [1.84, 5.47, 22.13], [5.17, 0.76, 22.08], [3.33, 3.35, 22.1], [2.36, -0.01, 22.84], [5.19, 6.04, 23.41], [4.7, 0.55, 24.07], [2.31, 5.25, 24.14], [0.48, 2.68, 24.09], [3.9, 4.01, 24.7], [3.51, 1.95, 24.9], [0.33, 8.04, 25.54], [0.94, 6.05, 25.56], [1.79, 1.4, 25.98], [5.03, 4.91, 26.16], [3.21, 7.19, 26.46], [2.24, 3.87, 26.76], [0.89, 2.91, 37.63], [5.64, 4.25, 35.42], [0.88, 2.91, 33.06], [5.62, 4.26, 30.71], [0.82, 2.83, 28.53], [1.84, 5.6, 37.63], [0.88, 6.94, 35.42], [1.83, 5.6, 33.06], [0.86, 6.95, 30.74], [1.85, 5.63, 28.47], [2.79, 0.22, 37.63], [1.84, 1.56, 35.42], [2.78, 0.21, 33.06], [1.81, 1.57, 30.8], [2.74, 0.25, 28.56], [3.74, 2.91, 37.63], [2.79, 4.25, 35.42], [3.73, 2.91, 33.06], [2.8, 4.25, 30.74], [3.73, 2.84, 28.5], [4.69, 5.6, 37.63], [3.74, 6.94, 35.42], [4.69, 5.6, 33.06], [3.74, 6.91, 30.72], [4.78, 5.54, 28.19], [5.65, 0.22, 37.63], [4.69, 1.56, 35.42], [5.64, 0.21, 33.06], [4.68, 1.53, 30.76], [5.64, 0.19, 28.39]], "largest_force_eV_per_A": 0.037}, "run_times": ["structure search with the learned potential PET-MAD and D3 (90 atoms): 203 s on 16 vCPUs (AMD EPYC).", "r²SCAN+rVV10 potentials and edges of a bulk crystal in our DFT code (12 atoms): 5 s on 16 vCPUs (AMD EPYC).", "HSE06 band edges of a bulk crystal in our DFT code (12 atoms): 12 s on 16 vCPUs (AMD EPYC).", "r²SCAN+rVV10 relaxation of a slab in our DFT code, 3 runs (30 to 90 atoms): 56 to 303 s each on 16 vCPUs (AMD EPYC).", "r²SCAN+rVV10 single point of a slab in our DFT code, 3 runs (30 to 90 atoms): 23 to 144 s each on 16 vCPUs (AMD EPYC)."]}